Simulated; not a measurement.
{"title": "Ordered monolayers of R–NH₂ (R = octadecyl) on bare Ru(0001)", "method": "Plane-wave PAW DFT in VASP 6.6.1, at 0 K with no vibrations. rev-vdW-DF2 relaxed the structures, and r²SCAN+rVV10, optB88-vdW and BEEF-vdW are single points on those. The three vdW-DFs use VASP's recommended PAW datasets at 500 eV, and r²SCAN+rVV10 harder ones at 600 eV. The single points have real-space projectors, a dipole correction and on a metal a finer mesh of k-points than the relaxations. Smearing is Gaussian, of 0.15 eV on a metal and otherwise 0.03, and energies are extrapolated to none. At each density, rigid molecules with extended chains were packed from random starts, the learned potential PET-MAD-S with D3 relaxed and varied the best of those, and DFT relaxed the lowest few. The free molecule is the lowest of up to four conformers, with its chain extended.", "known_errors": "This kind of calculation missed our marks against measured monolayers, each of which was compared at its measured density, or else at the one with the lowest energy per molecule. For 33 layers the change of work function was off by 0.5 to 0.6 eV (69 to 87%, by the functional), mostly too negative, which is about as poor as guessing one value. Only 8 of those were measured from a clean face, and there rev-vdW-DF2 was off by 0.4 eV (56%). The tilts of 22 were off by 23° (109%), mostly too large. The thicknesses of 13 were off by 18%, and the densities of 18 by 19%, both mostly too small. The energies are unchecked. A second, harder search of 55 random layers found a packing over 0.1 eV lower for 3 of them, by up to 0.3 eV (16%). It moved their changes of work function, which depend strongly on the packing, by about 0.14 eV (12%) on average, and by up to 1.6 eV. Finer k-points moved 16 layers' energies by at most 0.02 eV (0.3% on average). The layer is a perfect crystal with at most three molecules in its cell, on a flat face. So small a cell can space the heads unevenly, which overstates a layer's crowding. A real layer has disordered chains, domains and pinholes, and may rebuild the face, as thiolates do on Cu, Ag and Au by binding adatoms. The search started from the stated form of the head, with acidic protons free to move, so another form may be lower. No barrier to forming the layer, or to its falling apart, was calculated. The energies leave out the entropy that a gas loses on binding, and any solvent, so they don't by themselves say which density forms. ", "face": {"name": "bare Ru(0001)", "made": "The slab was cut from the bulk crystal, with 4 atomic layers. The lowest 2 are held at the bulk's places. It keeps the lattice constants of r²SCAN+rVV10, and was relaxed again in each layer's own cell."}, "molecule": {"formula": "C₁₈H₃₉N", "smiles": "NCCCCCCCCCCCCCCCCCC", "R": "octadecyl"}, "equation": "R–NH₂ → RNH₂*", "notation": "* marks what is on the face, and a negative energy is downhill from the clean face and the gas. A tilt is from the face's normal, and the thickness runs from the clean face's highest atom to each molecule's highest, both other than H, and is averaged over the cell's molecules. The change of work function is that of the vacuum level over the face, against that under the slab.", "layers": [{"molecules_per_nm²": 5.29, "area_per_molecule_Å²": 18.9, "molecules_in_the_cell": 1, "k_points": "10×10", "energy_of_the_equation_per_molecule_eV": {"rev-vdW-DF2": -2.39, "r²SCAN+rVV10": -2.44, "optB88-vdW": -2.97, "BEEF-vdW": -1.97}, "energy_per_area_in_rev-vdW-DF2_eV_per_nm²": -12.6, "change_of_work_function_eV": {"rev-vdW-DF2": -3.21, "r²SCAN+rVV10": -3.27, "optB88-vdW": -3.17, "BEEF-vdW": -3.12}, "work_function_of_the_clean_slab_eV": {"rev-vdW-DF2": 5.35, "r²SCAN+rVV10": 5.16, "optB88-vdW": 5.31, "BEEF-vdW": 5.23}, "tilt_of_each_tail_degrees": [2], "thickness_Å": 25.1, "gauche_bonds_within_the_cell's_tails": 0, "each_molecule's_bonds_to_the_face_Å": ["N–Ru 2.23"], "packings_relaxed_with_the_potential": 60, "DFT's_other_packings_above_it_eV_per_molecule": [0.01, 0.02]}, {"molecules_per_nm²": 4.54, "area_per_molecule_Å²": 22.0, "molecules_in_the_cell": 2, "k_points": "5×9", "energy_of_the_equation_per_molecule_eV": {"rev-vdW-DF2": -2.46, "r²SCAN+rVV10": -2.61, "optB88-vdW": -3.06, "BEEF-vdW": -1.66}, "energy_per_area_in_rev-vdW-DF2_eV_per_nm²": -11.2, "change_of_work_function_eV": {"rev-vdW-DF2": -3.03, "r²SCAN+rVV10": -3.09, "optB88-vdW": -3.02, "BEEF-vdW": -2.94}, "work_function_of_the_clean_slab_eV": {"rev-vdW-DF2": 5.37, "r²SCAN+rVV10": 5.16, "optB88-vdW": 5.32, "BEEF-vdW": 5.23}, "tilt_of_each_tail_degrees": [39, 38], "thickness_Å": 20.2, "gauche_bonds_within_the_cell's_tails": 0, "each_molecule's_bonds_to_the_face_Å": ["N–Ru 2.26", "N–Ru 2.22"], "packings_relaxed_with_the_potential": 80, "DFT's_other_packings_above_it_eV_per_molecule": [0.03, 0.04]}, {"molecules_per_nm²": 3.97, "area_per_molecule_Å²": 25.2, "molecules_in_the_cell": 1, "k_points": "9×9", "energy_of_the_equation_per_molecule_eV": {"rev-vdW-DF2": -2.6, "r²SCAN+rVV10": -2.73, "optB88-vdW": -3.21, "BEEF-vdW": -1.86}, "energy_per_area_in_rev-vdW-DF2_eV_per_nm²": -10.3, "change_of_work_function_eV": {"rev-vdW-DF2": -2.77, "r²SCAN+rVV10": -2.83, "optB88-vdW": -2.76, "BEEF-vdW": -2.69}, "work_function_of_the_clean_slab_eV": {"rev-vdW-DF2": 5.39, "r²SCAN+rVV10": 5.16, "optB88-vdW": 5.32, "BEEF-vdW": 5.23}, "tilt_of_each_tail_degrees": [46], "thickness_Å": 17.9, "gauche_bonds_within_the_cell's_tails": 0, "each_molecule's_bonds_to_the_face_Å": ["N–Ru 2.24"], "packings_relaxed_with_the_potential": 77, "DFT's_other_packings_above_it_eV_per_molecule": [0.0, 0.01]}], "between_the_densities": {"molecules_per_nm²_with_the_lowest_energy_per_molecule": {"rev-vdW-DF2": 3.97, "r²SCAN+rVV10": 3.97, "optB88-vdW": 3.97, "BEEF-vdW": 5.29}, "one_density_is_within_0.05_eV_of_the_lowest_in_every_method": false, "energy_of_each_added_molecule_eV": {"from 3.97 to 4.54 per nm²": {"rev-vdW-DF2": -1.5, "r²SCAN+rVV10": -1.8, "optB88-vdW": -2.0, "BEEF-vdW": -0.3}, "from 4.54 to 5.29 per nm²": {"rev-vdW-DF2": -1.9, "r²SCAN+rVV10": -1.4, "optB88-vdW": -2.4, "BEEF-vdW": -3.8}}, "note": "An added molecule's energy is a small difference between two layers, which magnifies their errors several times."}, "structure_of_one_layer": {"molecules_per_nm²": 4.54, "cell_Å": [[-9.44, 2.336, 0.0], [0.0, -4.671, 0.0], [0.0, 0.0, 48.0]], "atoms_Å": ["Ru -6.74 -0.78 1.00 held", "Ru -5.39 -1.56 3.13 held", "Ru -6.74 -0.78 5.28", "Ru -5.39 -1.59 7.42", "Ru -8.09 1.56 1.00 held", "Ru -6.74 0.78 3.13 held", "Ru -8.08 1.56 5.27", "Ru -6.75 0.77 7.33", "Ru -4.05 -0.78 1.00 held", "Ru -2.70 -1.56 3.13 held", "Ru -4.05 -0.78 5.28", "Ru -2.69 -1.56 7.32", "Ru -5.39 -3.11 1.00 held", "Ru -4.05 0.78 3.13 held", "Ru -5.39 -3.13 5.26", "Ru -4.02 0.77 7.33", "Ru -1.35 -0.78 1.00 held", "Ru 0.00 -1.56 3.13 held", "Ru -1.35 -0.78 5.27", "Ru -0.00 -1.54 7.40", "Ru -2.70 -3.11 1.00 held", "Ru -1.35 -3.89 3.13 held", "Ru -2.69 -3.12 5.25", "Ru -1.38 -3.89 7.32", "Ru 0.00 -3.11 1.00 held", "Ru -8.09 -1.56 3.13 held", "Ru 0.01 -3.12 5.26", "Ru -8.07 -1.55 7.32", "N -5.17 -1.48 9.67", "C -4.84 -2.56 10.63", "C -6.08 -3.13 11.31", "C -5.74 -4.05 12.49", "C -6.97 -4.52 13.27", "C -6.66 -5.43 14.46", "C -7.91 -5.82 15.26", "C -7.63 -6.72 16.47", "C -8.89 -7.10 17.26", "C -8.61 -7.98 18.48", "C -9.86 -8.37 19.26", "C -9.58 -9.25 20.48", "C -10.84 -9.64 21.26", "C -10.55 -10.52 22.48", "C -11.80 -10.90 23.27", "C -11.50 -11.78 24.49", "C -12.74 -12.16 25.30", "C -12.42 -13.01 26.53", "C -13.66 -13.37 27.35", "H -6.00 -0.96 9.96", "H -4.39 -0.80 9.61", "H -4.16 -2.17 11.41", "H -4.29 -3.34 10.07", "H -6.71 -2.29 11.68", "H -6.70 -3.66 10.55", "H -5.06 -3.52 13.18", "H -5.17 -4.93 12.13", "H -7.67 -5.04 12.59", "H -7.52 -3.63 13.64", "H -5.94 -4.92 15.14", "H -6.15 -6.35 14.11", "H -8.63 -6.33 14.59", "H -8.42 -4.90 15.61", "H -6.92 -6.20 17.15", "H -7.12 -7.64 16.14", "H -9.41 -6.17 17.59", "H -9.60 -7.61 16.59", "H -8.09 -8.90 18.15", "H -7.90 -7.46 19.15", "H -10.38 -7.45 19.59", "H -10.57 -8.89 18.59", "H -9.06 -10.17 20.15", "H -8.87 -8.73 21.15", "H -11.54 -10.16 20.59", "H -11.35 -8.72 21.60", "H -9.83 -10.00 23.15", "H -10.03 -11.44 22.14", "H -12.51 -11.42 22.61", "H -12.31 -9.98 23.61", "H -10.99 -12.71 24.15", "H -10.77 -11.26 25.15", "H -13.45 -12.70 24.66", "H -13.26 -11.23 25.62", "H -11.90 -13.93 26.21", "H -11.69 -12.47 27.17", "H -14.39 -13.93 26.74", "H -14.16 -12.46 27.72", "H -13.40 -13.99 28.22", "N -0.15 -1.44 9.62", "C -0.26 -0.12 10.27", "C -0.39 -0.16 11.79", "C -1.65 -0.87 12.30", "C -1.59 -1.11 13.81", "C -2.75 -1.94 14.34", "C -2.60 -2.30 15.82", "C -3.72 -3.19 16.35", "C -3.55 -3.58 17.81", "C -4.67 -4.47 18.33", "C -4.50 -4.87 19.80", "C -5.62 -5.76 20.32", "C -5.45 -6.16 21.79", "C -6.57 -7.05 22.30", "C -6.41 -7.46 23.77", "C -7.54 -8.35 24.27", "C -7.41 -8.75 25.74", "C -8.56 -9.63 26.22", "C -8.47 -10.01 27.70", "H 0.67 -1.95 9.96", "H -1.00 -2.01 9.79", "H -1.14 0.39 9.80", "H 0.63 0.46 9.95", "H 0.50 -0.65 12.21", "H -0.38 0.88 12.17", "H -1.75 -1.85 11.80", "H -2.55 -0.29 12.03", "H -1.55 -0.14 14.34", "H -0.64 -1.63 14.05", "H -2.82 -2.88 13.75", "H -3.70 -1.41 14.18", "H -2.55 -1.37 16.42", "H -1.63 -2.81 15.98", "H -3.77 -4.11 15.73", "H -4.69 -2.68 16.21", "H -2.58 -4.09 17.95", "H -3.50 -2.66 18.43", "H -5.65 -3.96 18.20", "H -4.73 -5.39 17.71", "H -3.53 -5.38 19.93", "H -4.45 -3.95 20.42", "H -6.59 -5.25 20.19", "H -5.68 -6.68 19.70", "H -5.40 -5.24 22.41", "H -4.48 -6.67 21.92", "H -6.63 -7.97 21.68", "H -7.54 -6.54 22.17", "H -6.35 -6.55 24.40", "H -5.44 -7.98 23.90", "H -8.51 -7.84 24.12", "H -7.58 -9.27 23.64", "H -7.36 -7.84 26.37", "H -6.45 -9.28 25.90", "H -9.51 -9.11 26.03", "H -8.59 -10.55 25.60", "H -8.48 -9.10 28.33", "H -7.54 -10.55 27.92", "H -9.31 -10.64 28.01"]}, "run_times": ["rev-vdW-DF2 relaxation of a molecule in VASP, with the learned potential PET-MAD-S choosing the steps, 2 runs (58 atoms): 467 to 495 s each on 32 vCPUs (AMD EPYC).", "single points of a molecule in VASP, in rev-vdW-DF2, optB88-vdW, BEEF-vdW (58 atoms): 461 s on 32 vCPUs (AMD EPYC).", "single points of a molecule in VASP, in r²SCAN+rVV10 (58 atoms): 605 s on 32 vCPUs (AMD EPYC).", "search over packings with the learned potential PET-MAD-S and D3, 2 runs (70 to 74 atoms): 285 to 509 s each on 16 vCPUs (AMD EPYC, Intel Xeon).", "rev-vdW-DF2 relaxation in VASP, with the learned potential PET-MAD-S choosing the steps, 11 runs (70 to 144 atoms): 1,427 to 21,707 s each on 32 vCPUs (AMD EPYC, Intel Xeon).", "rev-vdW-DF2 relaxation in VASP, with the learned potential PET-MAD-S choosing the steps, 8 runs (12 to 28 atoms): 647 to 5,072 s each on 16 vCPUs (AMD EPYC).", "single points in VASP, in rev-vdW-DF2, optB88-vdW, BEEF-vdW, 4 runs (70 to 144 atoms): 2,310 to 7,996 s each on 32 vCPUs (AMD EPYC).", "single points in VASP, in r²SCAN+rVV10, 6 runs (12 to 144 atoms): 2,171 to 18,532 s each on 32 vCPUs (AMD EPYC, Intel Xeon).", "single points in VASP, in rev-vdW-DF2, with spin, 3 runs (70 to 144 atoms): 1,114 to 2,695 s each on 32 vCPUs (AMD EPYC, Intel Xeon).", "single points in VASP, in rev-vdW-DF2, optB88-vdW, BEEF-vdW, 4 runs (12 to 28 atoms): 4,582 to 7,206 s each on 16 vCPUs (AMD EPYC, Intel Xeon).", "search over packings with the learned potential PET-MAD-S and D3 (144 atoms): 1,100 s on 32 vCPUs (AMD EPYC)."]}